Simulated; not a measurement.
{"property": "local vibrational modes of a defect", "host": "3C-SiC", "formula": "SiC", "defect": "N on a site of C paired with an interstitial H", "symbol": "N_C–H_i", "charge": "0", "space_group_of_the_host": "F-43m", "series": ["Local modes of an interstitial H paired with another defect, in 3C-SiC", "Local modes of N_C–H_i in 3C-SiC, by charge", "Local modes of N_C–H_i(0) across hosts"], "method": "Every value is calculated by DFT, and not measured, in the plane-wave PAW program VASP 6.6.1, and is in the meta-GGA r²SCAN unless it's under another method's name. The cell has 90 sites, on the lattice of r²SCAN in our DFT code, with one mean-value k-point, a cutoff of 500 eV and the PAW files C_GW_new, H_GW, N_GW_new and Si. Each run began with a rough one in PBEsol. The form and spin that it starts from were the lowest at this charge in HSE06, in a search of many sites, shapes and spins in our DFT code, on an earlier build, in which this charge is stable for some Fermi levels. That leaves out states whose carrier spreads into the host's bands. Such a search misses a lower form in about 4% of cases. r²SCAN relaxed that start, and moved each light atom (H#2 and N#1) by ±0.02 Å along three axes. The other force constants began as the perfect supercell's in r²SCAN, with guessed springs for new bonds. Those that a local mode needs were then calculated, by further moves along it, until at least 95% of it lay along calculated moves. That analysis is by our own code. To compare methods, the screened hybrid HSE06 and the GGAs PBEsol and RPBE were each set to relax the defect in that cell, and to move it there along the highest of those modes, up to three (only the highest of a degenerate set), allowing for a small change in their shape. All keep that one lattice. Each method's own would change its values. There is no dispersion term, spin–orbit coupling, temperature or zero-point expansion of the lattice.", "lab_check": "For modes of H, r²SCAN passed a check against 43 measured lines, mostly stretches, in Si, Ge, III–V and II–VI compounds and oxides. Taking the anharmonic fundamental where one is given, it was 3.3% off on average and 12% at worst, and its changes between defects in one host were 15% off, with the right sign in all 61 that were over 3%. Ten of those stretches have only a harmonic value, which was 5% too high on average. With the same anharmonic shifts, HSE06 was about 4% off (mostly too high), PBEsol 6% (mostly too low) and RPBE 3%. For modes of heavier atoms, r²SCAN passed a check against 45 measured lines in semiconductors, with none in an oxide. It found no mode for one. Its harmonic values of the rest were 2.0% off on average and 9% at worst, and its changes between defects in one host were 8% off, with the right sign in 269 of the 270 that were over 3%. HSE06 was about 2% off, and PBEsol and RPBE 3 to 4% too low. Over both H and heavier atoms, 45 isotope shifts were 4.6% off. Most of the measured lines were read in abstracts, reviews and tables, and no mode in a gap of the host's bands was among them.", "known_error": "In 95 defects in oxides, nitrides and other crystals with wide gaps, a cell of about twice this size changed local modes by 0.5% on average and 2.6% at most, but for one that relaxed otherwise. A 2×2×2 k-mesh changed those of about 120 defects by 0.2% on average and 3% at most. Harder PAW files at 950 eV changed 115 defects' modes by 0.5% on average and 7% at most. Moving every atom changed three defects' by at most 0.2%. A mode near a band's edge can count as local in one cell and not in another, and one can be missed if it's weakly localised, above all in a gap, or if it lies mostly on a displaced neighbour. Under 1,000 cm⁻¹ HSE06's values, which come from its forces, are now and then rough. ", "definitions": "A local mode here lies outside the perfect crystal's phonon bands (over 1% above their top, or in a gap and 2.5% clear of them), and has at least 30% of its kinetic energy on the light atoms and their neighbours. The defect's other atoms may have modes of their own, which are given apart, and only where they were calculated and lie over 2% above the bands. The point group is that of the atoms within about 3 Å of the defect, to 0.05 Å. Modes that it makes degenerate are given as one, at their mean, since the cell's shape and its k-points can split them, and can lower the point group too. Wavenumbers are harmonic unless they're called anharmonic, and are for each element's commonest isotope. Whether a mode shows in infrared absorption or Raman scattering isn't calculated. A light atom's force constants and own wavenumbers are with every other atom held, along its three principal axes, and aren't lines of a spectrum. Its quartiles are those of the wavenumbers among which its kinetic energy along that axis is shared once all atoms move. Inside the host's bands these are rough, since they rest mostly on the perfect crystal's force constants, and are no sharp lines. A small v is a vacancy.", "structure_in_r²SCAN": {"shape": "One N lies on a 4-fold site of C, with 4 Si at 1.85 to 1.94 Å and 1 H at 2.15 Å. One H lies between the sites, with 4 Si at 1.70 to 1.94 Å. Those two atoms are 2.15 Å apart.", "point_group": "C2v", "atoms_Å": {"N#1": "0.000 0.000 0.000", "H#2": "-2.145 -0.002 0.000", "Si#3": "-1.272 1.031 1.032", "Si#4": "-1.272 -1.033 -1.033", "Si#5": "1.016 -1.098 1.097", "Si#6": "1.016 1.097 -1.097", "Si#7": "-3.353 1.075 -1.077", "Si#8": "-3.354 -1.078 1.077"}, "largest_force_left_eV/Å": 0.005}, "electrons_in_r²SCAN": {"net_spin_μB": 0, "least_gap_within_one_spin_at_the_k_point_eV": 2.58, "energies_of_other_net_spins_above_it_unrelaxed_eV": {"2 μB": 2.64}}, "top_of_the_host's_phonon_bands_in_r²SCAN": "965 cm⁻¹, from the force constants of a perfect cell of 216 sites. Those lack the long-range field of the longest longitudinal optical waves, which may lie higher, or in a gap. Without that field a gap among the optical bands can also close, and a mode in it then isn't listed.", "local_modes": [{"r²SCAN_wavenumber_cm⁻¹": 1650, "degeneracy": 1, "lies": "71% above the host's phonon bands", "shares_of_its_kinetic_energy": {"H#2": 0.96}, "moves_for_a_longest_of_1": {"H#2": "-0.01 -0.71 -0.71"}, "changes_of_bonds_with_those_moves": {"H#2–Si#4": -0.86, "H#2–Si#3": 0.87}, "direction_of_H#2's_move": "0° from a ⟨110⟩ direction", "isotopes_in_r²SCAN": [{"change": "D in place of H at H#2", "wavenumber_cm⁻¹": 1196, "shift_cm⁻¹": -453.7, "ratio_of_H's_to_D's": 1.379}], "by_method_cm⁻¹": {"r²SCAN": 1650, "HSE06": 1658, "PBEsol": 1587, "RPBE": 1598}, "methods'_range_as_%_of_their_mean": 4.4}, {"r²SCAN_wavenumber_cm⁻¹": 1457, "degeneracy": 1, "lies": "51% above the host's phonon bands", "shares_of_its_kinetic_energy": {"H#2": 0.94, "N#1": 0.04}, "moves_for_a_longest_of_1": {"N#1": "0.06 0.00 0.00", "H#2": "-1.00 -0.02 0.03"}, "changes_of_bonds_with_those_moves": {"H#2–Si#4": 0.52, "H#2–Si#3": 0.51, "H#2–Si#7": -0.59, "H#2–Si#8": -0.65, "N#1–H#2": 1.05}, "direction_of_H#2's_move": "2° from a ⟨100⟩ direction", "isotopes_in_r²SCAN": [{"change": "D in place of H at H#2", "wavenumber_cm⁻¹": 1068, "shift_cm⁻¹": -389.1, "ratio_of_H's_to_D's": 1.364}, {"change": "¹⁵N in place of ¹⁴N at N#1", "wavenumber_cm⁻¹": 1455, "shift_cm⁻¹": -1.9}], "by_method_cm⁻¹": {"r²SCAN": 1457, "HSE06": 1474, "PBEsol": 1409, "RPBE": 1424}, "methods'_range_as_%_of_their_mean": 4.5}, {"r²SCAN_wavenumber_cm⁻¹": 1369, "degeneracy": 1, "lies": "42% above the host's phonon bands", "shares_of_its_kinetic_energy": {"H#2": 0.93}, "moves_for_a_longest_of_1": {"H#2": "0.04 -0.70 0.71"}, "changes_of_bonds_with_those_moves": {"H#2–Si#7": 0.81, "H#2–Si#8": -0.76}, "direction_of_H#2's_move": "2° from a ⟨110⟩ direction", "isotopes_in_r²SCAN": [{"change": "D in place of H at H#2", "wavenumber_cm⁻¹": 1021, "shift_cm⁻¹": -347.5, "ratio_of_H's_to_D's": 1.34}], "by_method_cm⁻¹": {"r²SCAN": 1369, "HSE06": 1383, "PBEsol": 1332, "RPBE": 1341}, "methods'_range_as_%_of_their_mean": 3.8}, {"r²SCAN_wavenumber_cm⁻¹": 671, "degeneracy": 1, "lies": "in the gap between the host's phonon bands, from 644 to 743 cm⁻¹", "shares_of_its_kinetic_energy": {"N#1": 0.67, "Si#5": 0.08, "Si#6": 0.08}, "moves_for_a_longest_of_1": {"N#1": "0.00 0.71 -0.71", "H#2": "0.00 -0.14 0.15", "Si#3": "0.00 -0.04 0.04", "Si#4": "0.00 -0.04 0.03", "Si#5": "0.07 -0.16 0.16", "Si#6": "-0.07 -0.16 0.16"}, "changes_of_bonds_with_those_moves": {"H#2–Si#7": 0.17, "H#2–Si#8": -0.16, "N#1–Si#6": -1.07, "N#1–Si#5": 1.07}, "direction_of_N#1's_move": "0° from a ⟨110⟩ direction", "isotopes_in_r²SCAN": [{"change": "¹⁵N in place of ¹⁴N at N#1", "no_value": "It then mixes with other modes, or no longer counts as local."}]}], "light_atoms_in_r²SCAN": [{"atom": "H#2", "neighbours_Å": {"Si#4": 1.701, "Si#3": 1.701, "Si#7": 1.944, "Si#8": 1.944}, "principal_axes": [{"axis": "0.01 0.71 0.71", "force_constant_eV/Å²": 9.77, "own_wavenumber_cm⁻¹": 1623, "quartiles_cm⁻¹": [1650, 1650, 1650]}, {"axis": "1.00 0.03 -0.03", "force_constant_eV/Å²": 7.48, "own_wavenumber_cm⁻¹": 1420, "quartiles_cm⁻¹": [1460, 1460, 1460]}, {"axis": "-0.04 0.70 -0.71", "force_constant_eV/Å²": 6.57, "own_wavenumber_cm⁻¹": 1332, "quartiles_cm⁻¹": [1370, 1370, 1370]}], "harmonic_zero_point_energy_saved_by_D_meV": 78}, {"atom": "N#1", "neighbours_Å": {"Si#6": 1.855, "Si#5": 1.855, "Si#3": 1.935, "Si#4": 1.937, "H#2": 2.145}, "principal_axes": [{"axis": "-0.18 -0.69 0.70", "force_constant_eV/Å²": 21.3, "own_wavenumber_cm⁻¹": 643, "quartiles_cm⁻¹": [670, 670, 670]}, {"axis": "0.98 -0.13 0.12", "force_constant_eV/Å²": 21.1, "own_wavenumber_cm⁻¹": 641, "quartiles_cm⁻¹": [520, 620, 620]}, {"axis": "-0.01 -0.71 -0.71", "force_constant_eV/Å²": 16.1, "own_wavenumber_cm⁻¹": 559, "quartiles_cm⁻¹": [520, 580, 600]}]}], "bonds_by_method_Å": {"mean from H#2 to Si#4 and Si#3": {"r²SCAN": 1.701, "HSE06": 1.702, "PBEsol": 1.724, "RPBE": 1.717}, "mean from N#1 to Si#6 and Si#5": {"r²SCAN": 1.855, "HSE06": 1.854, "PBEsol": 1.859, "RPBE": 1.86}}, "host_crystal": {"primitive_cell_Å": ["2.1783 -2.1783 0.0000", "-2.1783 0.0000 -2.1783", "2.1783 2.1783 0.0000"], "supercell_matrices": {"90 sites": [[1, 2, 4], [-1, 3, 1], [-4, -3, -2]]}}, "run_times": ["r²SCAN relaxation, force constants and local modes, in VASP, in the small cell (91 atoms): 1,842 s on 16 vCPUs (Intel Xeon).", "HSE06 relaxation and displacements, in VASP, in the small cell (91 atoms): 1,468 s on 16 vCPUs (Intel Xeon).", "PBEsol relaxation and displacements, in VASP, in the small cell (91 atoms): 145 s on 16 vCPUs (AMD EPYC).", "RPBE relaxation and displacements, in VASP, in the small cell (91 atoms): 246 s on 16 vCPUs (AMD EPYC).", "r²SCAN single point at another spin, in VASP, in the small cell (91 atoms): 283 s on 16 vCPUs (AMD EPYC)."]}